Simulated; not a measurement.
{"formula": "Ba3LaRhO6", "space_group": "R-3c", "property": "elastic stiffness", "method": {"name": "r²SCAN, from the stresses under strains of about 1% with the atoms relaxed, at 0 K", "program": "dft", "known_error": "In our tests of r²SCAN on semiconductors and insulators without moments, the bulk modulus was typically 6% from the measured one (167 crystals), and the shear modulus 4%, mostly too high (57)."}, "notes": ["The constants are the independent ones, in Voigt's notation, with x along a and y in the plane of a and b.", "The first three moduli are a polycrystal's, as Hill's means of Reuss's and Voigt's bounds, and they give the sound speeds and the Debye temperature. The hydrostatic bulk modulus is a single crystal's, in the limit of zero pressure. The minimum conductivity is Cahill's estimate of what vibrations alone would carry in the same solid fully disordered, at high temperature, and isn't the crystal's.", "An elastically stable crystal can still have unstable vibrations.", "The remaining notes are on the crystal's structure and ground state.", "In our tests on compounds of Rh, Ir, Pd, Pt or Au with oxygen or a halogen, the gap in r²SCAN was typically 30 to 50% narrower than HSE06's, which may itself be too wide."], "values": {"bulk_modulus_GPa": 103, "shear_modulus_GPa": 49.3, "young_modulus_GPa": 128, "poisson_ratio": 0.29, "elastically_stable": true, "elastic_constants_GPa": {"C11": 155, "C12": 70.4, "C13": 66.5, "C33": 219, "C44": 50.6, "C14": 5.4}, "density_g_per_cm3": 6.74, "hydrostatic_bulk_modulus_GPa": 102, "bulk_modulus_bounds_GPa": [102, 104], "shear_modulus_bounds_GPa": [48.2, 50.3], "universal_anisotropy_index": 0.24, "bulk_over_shear_modulus": 2.09, "young_moduli_along_x_y_z_GPa": [115, 115, 180], "linear_compressibilities_along_x_y_z_per_TPa": [3.77, 3.77, 2.27], "longitudinal_sound_speed_km_per_s": 5.0, "transverse_sound_speed_km_per_s": 2.7, "mean_sound_speed_km_per_s": 3.02, "debye_temperature_K": 351, "minimum_lattice_thermal_conductivity_W_per_m_K": 0.88}, "structure": {"cell": {"a": 10.356, "c": 11.926}, "sites": [["Ba", "18e", 0.3692, 0, 0.25], ["La", "6a", 0, 0, 0.25], ["Rh", "6b", 0, 0, 0], ["O", "36f", 0.0203, 0.1736, 0.3934]], "relaxed_in": "r²SCAN", "starting_structure": "a guess, made by putting other elements into another crystal's structure, and relaxing or resizing it with learned potentials"}, "ground_state": {"method": "r²SCAN", "program": "dft", "energy_above_hull_meV_per_atom": 0, "magnetic_order": "none"}, "run_times": {"this_property": ["r²SCAN relaxation in a fixed cell for the elastic constants, 4 runs (22 atoms, 54 k-points, 4 steps): 14 to 23 s each on 16 vCPUs (AMD EPYC), summing to 74 s."]}}